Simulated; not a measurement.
{"formula": "LuGaTeO6", "space_group": "P312", "property": "band gap", "method": {"name": "HSE06, without phonons or spin–orbit coupling, but for the values that name the coupling", "program": "dft", "known_error": "In our tests on crystals other than halides to which it gave 4 to 6 eV, HSE06 missed 14 measured band gaps by 0.4 eV on average, nearly always too narrow, and 28 edges of absorption by as much, either way."}, "notes": ["HSE06's band edges were sought on its k-mesh, at points where the ground state's bands lie at or near their edges, and where its own levels pointed to a narrower gap. So a place that symmetry doesn't fix is usually taken from those bands, and is only rough.", "The change that spin–orbit coupling makes to the gap is from HSE06 made self-consistent with it.", "Coordinates of k are in the reciprocal axes of the conventional cell."], "values": {"band_gap_eV": 5.05, "gap_type": "indirect", "valence_top_at": "near k = (0.33, 0, 0)", "conduction_bottom_at": "Γ", "least_direct_gap_eV": 5.24, "least_direct_gap_at": "Γ", "band_gap_with_spin_orbit_eV": 5.05, "least_direct_gap_with_spin_orbit_eV": 5.24}, "structure": {"cell": {"a": 5.082, "c": 4.784}, "sites": [["Lu", "1a", 0, 0, 0], ["Ga", "1d", "1/3", "2/3", 0.5], ["Te", "1f", "2/3", "1/3", 0.5], ["O", "6l", 0.3625, 0.0082, 0.2766]], "relaxed_in": "r²SCAN", "starting_structure": "a guess, made by putting other elements into another crystal's structure, and relaxing or resizing it with learned potentials"}, "ground_state": {"method": "r²SCAN", "program": "dft", "energy_above_hull_meV_per_atom": 0, "band_gap_eV": 3.87, "band_gap_with_spin_orbit_eV": 3.85, "magnetic_order": "none"}, "run_times": {"this_property": ["HSE06 single point with band energies, 2 runs (9 atoms, 4×4×4 k-mesh): 11 s (bands at 1 k-point) and 14 s (bands at 2 k-points) on 16 vCPUs (Intel Xeon).", "HSE06+SOC single point with band energies (9 atoms, 4×4×4 k-mesh, bands at 1 k-point): 80 s on 16 vCPUs (Intel Xeon).", "Together these used 28 vCPU-minutes."]}}